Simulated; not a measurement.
{"series": "Selective deposition: HfCl₄ [hafnium tetrachloride] on a layer of Si(nPr)Cl₃ [trichloro(propyl)silane] on each surface", "what_changes": "the surface", "about": "These values are gathered from the members' own records, and the series may have further members that aren't given here. A pair of members is compared in the methods that have both. The methods disagree on it if two put it in opposite orders, each by more than any stated margin, and it's otherwise too close to tell if one is within that margin. Signs are counted likewise. A percentage is null where the mean size is within the margin. Agreement between methods doesn't show that they're right.", "quantities": [{"quantity": "the whole precursor's adsorption energy on the full layer, in eV", "methods_and_checks": ["Plane-wave PAW DFT on slabs in the DFT code. Learned potentials proposed the structures, r²SCAN+rVV10 converged them, and any other method is a single point on those. Energies have no zero-point terms. Each member has the fastest of its searched reactions, by transition-state theory at 250 °C and 10 Pa, so the sort can change along the series. A product can fall back until its by-product leaves, or until a further step uses it up, which is assumed to take a second. An H atom that splits off an arriving molecule on a metal is assumed not to return. The layer is one packing in a small periodic cell, on an ideal slab, and a missing molecule repeats in every cell. A real layer has a range of gaps, and boundaries and dirt, and can spread aside to make room. A co-reactant can also change it, as by hydrolysing a silane's remaining ligands. So these numbers don't say whether a real film grows. No barrier in a layer has been checked against a measurement. Forty cases on layers were searched again, from another seed and with twice the effort. In r²SCAN+rVV10, 76 bound states moved by 0.06 eV on average (5% of the binding), and three were lower by 0.2 to 0.9 eV. 126 reactions' tops moved by 0.15 eV (13% of their mean distance from the gas's level): 12 were lower by 0.2 to 1.3 eV, and 14 higher by 0.2 to 1.0. So the fastest rate at 250 °C moved over a hundredfold on 17 of 75 faces. Both searches share their potentials and their rules for sites, and can miss the same path. These are calculated steps on ideal slabs, and no forecast of whether or where a film grows, even where the methods agree. A rule that we built on such steps called 22 of 50 published cases of selective deposition rightly (44%), where always saying “no selectivity” gets 25."], "members": [{"member": "amorphous HfO₂ with 6.7 OH per nm²", "r²SCAN+rVV10": -0.94, "rev-vdW-DF2": -0.79, "optB88-vdW": -1.12, "HSE06-D3(BJ)": -1.2, "ωB97M-V": -1.06}, {"member": "amorphous Si₃N₄ with 4.3 NH₂ and 4.3 NH per nm²", "r²SCAN+rVV10": -0.66, "rev-vdW-DF2": -0.55, "optB88-vdW": -0.81, "HSE06-D3(BJ)": -0.76, "ωB97M-V": -0.78}, {"member": "bare Cu(111)", "r²SCAN+rVV10": -0.45, "rev-vdW-DF2": -0.4, "optB88-vdW": -0.58}, {"member": "bare Ru(0001)", "r²SCAN+rVV10": -2.41, "rev-vdW-DF2": -1.99, "optB88-vdW": -2.05}, {"member": "bare W(110)", "r²SCAN+rVV10": -1.05, "rev-vdW-DF2": -0.86, "optB88-vdW": -0.98}], "agreement": {"margin": 0.1, "all methods": {"on_each_member's_sign": {"agree": 5, "disagree": 0}, "on_each_pair's_order": {"agree": 9, "disagree": 1}}, "rev-vdW-DF2 against r²SCAN+rVV10": {"on_each_member's_sign": {"agree": 5, "disagree": 0}, "on_each_pair's_order": {"agree": 9, "disagree": 0, "too_close_to_tell": 1}, "mean_difference": 0.184, "mean_absolute_difference_as_percent_of_the_mean_size": 16.7, "mean_absolute_difference_in_changes_between_members_as_percent_of_their_mean_size": 19.0}, "optB88-vdW against r²SCAN+rVV10": {"on_each_member's_sign": {"agree": 5, "disagree": 0}, "on_each_pair's_order": {"agree": 9, "disagree": 1}, "mean_difference": -0.006, "mean_absolute_difference_as_percent_of_the_mean_size": 16.2, "mean_absolute_difference_in_changes_between_members_as_percent_of_their_mean_size": 30.2}, "HSE06-D3(BJ) against r²SCAN+rVV10": {"on_each_member's_sign": {"agree": 2, "disagree": 0}, "on_each_pair's_order": {"agree": 1, "disagree": 0}, "mean_difference": -0.18, "mean_absolute_difference_as_percent_of_the_mean_size": 22.5, "mean_absolute_difference_in_changes_between_members_as_percent_of_their_mean_size": 57.1}, "ωB97M-V against r²SCAN+rVV10": {"on_each_member's_sign": {"agree": 2, "disagree": 0}, "on_each_pair's_order": {"agree": 1, "disagree": 0}, "mean_difference": -0.12, "mean_absolute_difference_as_percent_of_the_mean_size": 15.0, "mean_absolute_difference_in_changes_between_members_as_percent_of_their_mean_size": 0.0}}}, {"quantity": "the energy of the fastest reaction's top on the full layer, from the reactants, in eV", "methods_and_checks": ["Plane-wave PAW DFT on slabs in the DFT code. Learned potentials proposed the structures, r²SCAN+rVV10 converged them, and any other method is a single point on those. Energies have no zero-point terms. Each member has the fastest of its searched reactions, by transition-state theory at 250 °C and 10 Pa, so the sort can change along the series. A product can fall back until its by-product leaves, or until a further step uses it up, which is assumed to take a second. An H atom that splits off an arriving molecule on a metal is assumed not to return. The layer is one packing in a small periodic cell, on an ideal slab, and a missing molecule repeats in every cell. A real layer has a range of gaps, and boundaries and dirt, and can spread aside to make room. A co-reactant can also change it, as by hydrolysing a silane's remaining ligands. So these numbers don't say whether a real film grows. No barrier in a layer has been checked against a measurement. Forty cases on layers were searched again, from another seed and with twice the effort. In r²SCAN+rVV10, 76 bound states moved by 0.06 eV on average (5% of the binding), and three were lower by 0.2 to 0.9 eV. 126 reactions' tops moved by 0.15 eV (13% of their mean distance from the gas's level): 12 were lower by 0.2 to 1.3 eV, and 14 higher by 0.2 to 1.0. So the fastest rate at 250 °C moved over a hundredfold on 17 of 75 faces. Both searches share their potentials and their rules for sites, and can miss the same path. These are calculated steps on ideal slabs, and no forecast of whether or where a film grows, even where the methods agree. A rule that we built on such steps called 22 of 50 published cases of selective deposition rightly (44%), where always saying “no selectivity” gets 25."], "members": [{"member": "amorphous HfO₂ with 6.7 OH per nm²", "note": "O–H* + HfCl₄ → O–HfCl₃* + HCl. Its top is a constrained structure, and no saddle. The path was still rising at its top, so the true one may be higher, unless that rise was only the springs' strain. Somewhere on its path other bonds changed too, or an inhibitor was pushed up.", "r²SCAN+rVV10": 0.15, "rev-vdW-DF2": 0.23, "optB88-vdW": -0.05, "HSE06-D3(BJ)": -0.04, "ωB97M-V": 0.14}, {"member": "amorphous Si₃N₄ with 4.3 NH₂ and 4.3 NH per nm²", "note": "N–H* + HfCl₄ → N–HfCl₃* + HCl.", "r²SCAN+rVV10": 1.39, "rev-vdW-DF2": 1.56, "optB88-vdW": 1.36, "HSE06-D3(BJ)": 1.2, "ωB97M-V": 1.31}, {"member": "bare Cu(111)", "note": "The products of scission of its Hf–Cl bond didn't keep their bonds as DFT relaxed them. The products of an attack at the Cl that anchors the inhibitor, with a ligand going to the face's Cu didn't keep their bonds as DFT relaxed them."}, {"member": "bare Ru(0001)", "note": "HfCl₄ → HfCl₃* + Cl*. Somewhere on its path inhibitors have moved across the face, with no barrier calculated for that.", "r²SCAN+rVV10": -2.11, "rev-vdW-DF2": -1.68, "optB88-vdW": -1.66}, {"member": "bare W(110)", "note": "HfCl₄ → HfCl₃* + Cl*. Its top is a constrained structure, and no saddle. Somewhere on its path inhibitors have moved across the face, with no barrier calculated for that.", "r²SCAN+rVV10": -1.67, "rev-vdW-DF2": -1.4, "optB88-vdW": -1.41}], "agreement": {"margin": 0.1, "all methods": {"on_each_member's_sign": {"agree": 3, "disagree": 0, "too_close_to_tell": 1}, "on_each_pair's_order": {"agree": 6, "disagree": 0}}, "rev-vdW-DF2 against r²SCAN+rVV10": {"on_each_member's_sign": {"agree": 4, "disagree": 0}, "on_each_pair's_order": {"agree": 6, "disagree": 0}, "mean_difference": 0.238, "mean_absolute_difference_as_percent_of_the_mean_size": 17.9, "mean_absolute_difference_in_changes_between_members_as_percent_of_their_mean_size": 9.3}, "optB88-vdW against r²SCAN+rVV10": {"on_each_member's_sign": {"agree": 3, "disagree": 0, "too_close_to_tell": 1}, "on_each_pair's_order": {"agree": 6, "disagree": 0}, "mean_difference": 0.12, "mean_absolute_difference_as_percent_of_the_mean_size": 17.7, "mean_absolute_difference_in_changes_between_members_as_percent_of_their_mean_size": 18.2}, "HSE06-D3(BJ) against r²SCAN+rVV10": {"on_each_member's_sign": {"agree": 1, "disagree": 0, "too_close_to_tell": 1}, "on_each_pair's_order": {"agree": 1, "disagree": 0}, "mean_difference": -0.19, "mean_absolute_difference_as_percent_of_the_mean_size": 24.7, "mean_absolute_difference_in_changes_between_members_as_percent_of_their_mean_size": 0.0}, "ωB97M-V against r²SCAN+rVV10": {"on_each_member's_sign": {"agree": 2, "disagree": 0}, "on_each_pair's_order": {"agree": 1, "disagree": 0}, "mean_difference": -0.045, "mean_absolute_difference_as_percent_of_the_mean_size": 5.8, "mean_absolute_difference_in_changes_between_members_as_percent_of_their_mean_size": 5.6}}}, {"quantity": "the whole precursor's adsorption energy on the layer with one molecule missing, in eV", "methods_and_checks": ["Plane-wave PAW DFT on slabs in the DFT code. Learned potentials proposed the structures, r²SCAN+rVV10 converged them, and any other method is a single point on those. Energies have no zero-point terms. Each member has the fastest of its searched reactions, by transition-state theory at 250 °C and 10 Pa, so the sort can change along the series. A product can fall back until its by-product leaves, or until a further step uses it up, which is assumed to take a second. An H atom that splits off an arriving molecule on a metal is assumed not to return. The layer is one packing in a small periodic cell, on an ideal slab, and a missing molecule repeats in every cell. A real layer has a range of gaps, and boundaries and dirt, and can spread aside to make room. A co-reactant can also change it, as by hydrolysing a silane's remaining ligands. So these numbers don't say whether a real film grows. No barrier in a layer has been checked against a measurement. Forty cases on layers were searched again, from another seed and with twice the effort. In r²SCAN+rVV10, 76 bound states moved by 0.06 eV on average (5% of the binding), and three were lower by 0.2 to 0.9 eV. 126 reactions' tops moved by 0.15 eV (13% of their mean distance from the gas's level): 12 were lower by 0.2 to 1.3 eV, and 14 higher by 0.2 to 1.0. So the fastest rate at 250 °C moved over a hundredfold on 17 of 75 faces. Both searches share their potentials and their rules for sites, and can miss the same path. These are calculated steps on ideal slabs, and no forecast of whether or where a film grows, even where the methods agree. A rule that we built on such steps called 22 of 50 published cases of selective deposition rightly (44%), where always saying “no selectivity” gets 25."], "members": [{"member": "amorphous HfO₂ with 6.7 OH per nm²", "r²SCAN+rVV10": -1.88, "rev-vdW-DF2": -1.49, "optB88-vdW": -1.8, "HSE06-D3(BJ)": -2.14, "ωB97M-V": -2.16}, {"member": "amorphous Si₃N₄ with 4.3 NH₂ and 4.3 NH per nm²", "r²SCAN+rVV10": -0.54, "rev-vdW-DF2": -0.43, "optB88-vdW": -0.65, "HSE06-D3(BJ)": -0.66, "ωB97M-V": -0.62}, {"member": "bare Cu(111)", "r²SCAN+rVV10": -1.51, "rev-vdW-DF2": -1.1, "optB88-vdW": -1.25}, {"member": "bare Ru(0001)", "r²SCAN+rVV10": -3.0, "rev-vdW-DF2": -2.5, "optB88-vdW": -2.51}, {"member": "bare W(110)", "r²SCAN+rVV10": -3.07, "rev-vdW-DF2": -2.73, "optB88-vdW": -2.75}], "agreement": {"margin": 0.1, "all methods": {"on_each_member's_sign": {"agree": 5, "disagree": 0}, "on_each_pair's_order": {"agree": 9, "disagree": 0, "too_close_to_tell": 1}}, "rev-vdW-DF2 against r²SCAN+rVV10": {"on_each_member's_sign": {"agree": 5, "disagree": 0}, "on_each_pair's_order": {"agree": 9, "disagree": 0, "too_close_to_tell": 1}, "mean_difference": 0.35, "mean_absolute_difference_as_percent_of_the_mean_size": 17.5, "mean_absolute_difference_in_changes_between_members_as_percent_of_their_mean_size": 13.0}, "optB88-vdW against r²SCAN+rVV10": {"on_each_member's_sign": {"agree": 5, "disagree": 0}, "on_each_pair's_order": {"agree": 9, "disagree": 0, "too_close_to_tell": 1}, "mean_difference": 0.208, "mean_absolute_difference_as_percent_of_the_mean_size": 12.6, "mean_absolute_difference_in_changes_between_members_as_percent_of_their_mean_size": 22.0}, "HSE06-D3(BJ) against r²SCAN+rVV10": {"on_each_member's_sign": {"agree": 2, "disagree": 0}, "on_each_pair's_order": {"agree": 1, "disagree": 0}, "mean_difference": -0.19, "mean_absolute_difference_as_percent_of_the_mean_size": 15.7, "mean_absolute_difference_in_changes_between_members_as_percent_of_their_mean_size": 10.4}, "ωB97M-V against r²SCAN+rVV10": {"on_each_member's_sign": {"agree": 2, "disagree": 0}, "on_each_pair's_order": {"agree": 1, "disagree": 0}, "mean_difference": -0.18, "mean_absolute_difference_as_percent_of_the_mean_size": 14.9, "mean_absolute_difference_in_changes_between_members_as_percent_of_their_mean_size": 14.9}}}, {"quantity": "the energy of the fastest reaction's top on the layer with one molecule missing, from the reactants, in eV", "methods_and_checks": ["Plane-wave PAW DFT on slabs in the DFT code. Learned potentials proposed the structures, r²SCAN+rVV10 converged them, and any other method is a single point on those. Energies have no zero-point terms. Each member has the fastest of its searched reactions, by transition-state theory at 250 °C and 10 Pa, so the sort can change along the series. A product can fall back until its by-product leaves, or until a further step uses it up, which is assumed to take a second. An H atom that splits off an arriving molecule on a metal is assumed not to return. The layer is one packing in a small periodic cell, on an ideal slab, and a missing molecule repeats in every cell. A real layer has a range of gaps, and boundaries and dirt, and can spread aside to make room. A co-reactant can also change it, as by hydrolysing a silane's remaining ligands. So these numbers don't say whether a real film grows. No barrier in a layer has been checked against a measurement. Forty cases on layers were searched again, from another seed and with twice the effort. In r²SCAN+rVV10, 76 bound states moved by 0.06 eV on average (5% of the binding), and three were lower by 0.2 to 0.9 eV. 126 reactions' tops moved by 0.15 eV (13% of their mean distance from the gas's level): 12 were lower by 0.2 to 1.3 eV, and 14 higher by 0.2 to 1.0. So the fastest rate at 250 °C moved over a hundredfold on 17 of 75 faces. Both searches share their potentials and their rules for sites, and can miss the same path. These are calculated steps on ideal slabs, and no forecast of whether or where a film grows, even where the methods agree. A rule that we built on such steps called 22 of 50 published cases of selective deposition rightly (44%), where always saying “no selectivity” gets 25."], "members": [{"member": "amorphous HfO₂ with 6.7 OH per nm²", "note": "O–H* + HfCl₄ → O–HfCl₃* + HCl. Somewhere on its path other bonds changed too, or an inhibitor was pushed up.", "r²SCAN+rVV10": -0.94, "rev-vdW-DF2": -0.62, "optB88-vdW": -0.92, "HSE06-D3(BJ)": -1.15, "ωB97M-V": -1.09}, {"member": "amorphous Si₃N₄ with 4.3 NH₂ and 4.3 NH per nm²", "note": "N–[C₃H₇Cl₂Si]* + HfCl₄ → N–HfCl₃* + [C₃H₇Cl₂Si]Cl, where the inhibitor's group is in square brackets.", "r²SCAN+rVV10": 0.96, "rev-vdW-DF2": 1.11, "optB88-vdW": 0.98, "HSE06-D3(BJ)": 0.66, "ωB97M-V": 0.64}, {"member": "bare Cu(111)", "note": "HfCl₄ → HfCl₃* + Cl*.", "r²SCAN+rVV10": -1.19, "rev-vdW-DF2": -0.7, "optB88-vdW": -0.8}, {"member": "bare Ru(0001)", "note": "HfCl₄ → HfCl₃* + Cl*. Somewhere on its path inhibitors have moved across the face, with no barrier calculated for that.", "r²SCAN+rVV10": -2.86, "rev-vdW-DF2": -2.36, "optB88-vdW": -2.34}, {"member": "bare W(110)", "note": "HfCl₄ → its products* (Hf–Cl parted). It's taken to have no barrier, which DFT didn't test."}], "agreement": {"margin": 0.1, "all methods": {"on_each_member's_sign": {"agree": 4, "disagree": 0}, "on_each_pair's_order": {"agree": 5, "disagree": 1}}, "rev-vdW-DF2 against r²SCAN+rVV10": {"on_each_member's_sign": {"agree": 4, "disagree": 0}, "on_each_pair's_order": {"agree": 5, "disagree": 0, "too_close_to_tell": 1}, "mean_difference": 0.365, "mean_absolute_difference_as_percent_of_the_mean_size": 24.5, "mean_absolute_difference_in_changes_between_members_as_percent_of_their_mean_size": 10.4}, "optB88-vdW against r²SCAN+rVV10": {"on_each_member's_sign": {"agree": 4, "disagree": 0}, "on_each_pair's_order": {"agree": 5, "disagree": 1}, "mean_difference": 0.237, "mean_absolute_difference_as_percent_of_the_mean_size": 16.0, "mean_absolute_difference_in_changes_between_members_as_percent_of_their_mean_size": 16.0}, "HSE06-D3(BJ) against r²SCAN+rVV10": {"on_each_member's_sign": {"agree": 2, "disagree": 0}, "on_each_pair's_order": {"agree": 1, "disagree": 0}, "mean_difference": -0.255, "mean_absolute_difference_as_percent_of_the_mean_size": 26.8, "mean_absolute_difference_in_changes_between_members_as_percent_of_their_mean_size": 4.7}, "ωB97M-V against r²SCAN+rVV10": {"on_each_member's_sign": {"agree": 2, "disagree": 0}, "on_each_pair's_order": {"agree": 1, "disagree": 0}, "mean_difference": -0.235, "mean_absolute_difference_as_percent_of_the_mean_size": 24.7, "mean_absolute_difference_in_changes_between_members_as_percent_of_their_mean_size": 8.9}}}]}